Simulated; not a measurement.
{"formula": "BaCrS3", "space_group": "P6_3/mmc", "property": "magnetic ground state among collinear orders", "method": {"name": "r²SCAN", "program": "dft", "known_error": "On metals of V to Ni other than oxides and halides in our tests, it told rightly whether a magnet has a net moment or is an antiferromagnet in 82 of 96, made strong magnets' net moments 14% too large on average, and gave moments to 13 of 22 that have no magnetic order. Its competing phases and elements may have used any of our builds. Put on one zero, their energies agreed within 0.13 meV per atom in nine of ten, but about one magnetic run in fifty ended in another state."}, "notes": ["The moments are spins alone, and a site's is that within a sphere whose radius is about 0.4 of its atom's shortest bond.", "Plain r²SCAN's moments in the antiferromagnetic metals that we tested were about right where the measured ones are large, but 1 to 2 μB too high where those are about 2 μB or less. Plain r²SCAN also gives moments, small or large, to many metals that have no magnetic order.", "Without a U, r²SCAN can turn an insulating sulfide or selenide with moments into a metal, as r²SCAN did GaV₄S₈ in our tests, though most such metals had no gap in HSE06 either."], "caution": "Some of these results are doubtful; see the notes after them.", "values": {"magnetic_order": "antiferromagnetic", "kind_of_order_is_decided_in_this_method": true, "net_moment_μB_per_formula_unit": 0.0, "site_moments_μB": {"Cr": [2.22, -2.22], "S": [0.13, -0.13, 0.08, -0.08, 0.0]}, "list_of_orders_from_another_structure_or_filling": [{"order": "spins opposed in all of the Cr–Cr pairs at 2.80 Å and none at 6.76 Å", "energy_meV_per_magnetic_atom": -9.7}, {"order": "the ground state's order (spins opposed in half of the Cr–Cr pairs at 2.80 Å and 2/3 at 6.76 Å)", "energy_meV_per_magnetic_atom": -4.2}, {"order": "spins opposed in all of the Cr–Cr pairs at 2.80 Å and 2/3 at 6.76 Å", "energy_meV_per_magnetic_atom": -3.5}, {"order": "spins opposed in half of the Cr–Cr pairs at 2.80 Å and none at 6.76 Å", "energy_meV_per_magnetic_atom": -2.3}, {"order": "parallel spins", "energy_meV_per_magnetic_atom": 0}]}, "structure": {"cell": {"a": 6.716, "c": 5.662}, "sites": [["Ba", "2c", "1/3", "2/3", 0.25], ["Cr", "2a", 0, 0, 0], ["S", "6h", 0.8373, 0.6746, 0.25]], "relaxed_in": "r²SCAN", "starting_structure": "a guess, made by putting other elements into another crystal's structure, and relaxing or resizing it with learned potentials"}, "ground_state": {"method": "r²SCAN", "program": "dft", "energy_above_hull_meV_per_atom": 93}, "notes_on_the_results": {"notes": ["By their coarse meshes of k-points, the list's energies can be several meV off.", "The runs in the list of orders had another structure, spin state or filling of the orbitals than the ground state, so their energies don't measure the coupling of its spins.", "Spins are opposed in half of the Cr–Cr pairs at 2.83 Å. The spins form (101) layers 2.0 Å apart, two up and two down.", "This is the lowest state found from 11 collinear starts. The list's distances and energies, per Cr, are from rougher runs with fewer k-points, on the structure to which parallel spins first relaxed. With the two compared states relaxed and with the full k-points, this state lies 4.0 meV per Cr below parallel spins. The order that is lowest in the list ends 9.9 meV per Cr above this one. The list leaves out further states, from +1.6 up.", "Parallel spins gain 21 meV per Cr on leaving the crystal's symmetry, under which the electrons share a degenerate level's orbitals equally. That comes from filling some of those orbitals rather than others, together with the distortion, and mostly from the filling if the atoms hardly move. The comparison of the orders allows for it.", "In its magnetic order, a distortion strains the crystal by up to 1.6% and shifts atoms by up to 0.05 Å, which is averaged out in the structure that is given. Before that averaging, Cr has 6 S (3 at 2.34, 2 at 2.38 and 1 at 2.39 Å)."]}}